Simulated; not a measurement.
{"reaction": "WBr5 + Si2H6 → W(SiH3)Br4 + SiH3Br", "what": "Silylation in the gas: Br on W changes places with SiH3 on the Si of Si2H6.", "about": "One reaction of two uncharged molecules in the gas. The first is a precursor for atomic layer or chemical vapour deposition, a fragment of one or the product of its earlier exchanges, and the other a co-reactant, etchant, by-product or radical that it may meet. Such reactions run where doses overlap, and are only analogues of those on a surface. The reaction was listed by rule, so the same pair may react faster in another way, and its molecules may never have been made. Each is taken as a monomer, though some, such as BH3 and many of Al's, dimerise. Formulas show which atoms are joined, and no multiple bonds.", "method": {"program": "PySCF 2.15.1, in Gaussian basis sets with density fitting. Elements beyond Kr have scalar-relativistic core potentials, and lighter ones no relativity.", "search": "The learned potential OrbMol-v2 searched each molecule's shapes, conformers and spins. It sought the path from random guesses with the bonds half made, and by drawing the free molecules together, and followed each saddle down on both sides. Isomers of one complex are taken to interconvert freely.", "structures": "The lowest few forms of each molecule and the lowest path's saddles were relaxed in ωB97X-D3(BJ), in def2-TZVP with def2-SVP on C and H. So were that path's intermediates, and the reactants' complex and the deepest one where the potential binds them by over 34 kJ/mol, in one whole spin. That functional also gave the harmonic vibrations (by finite differences), the dipoles, the Mayer bond orders and the Hirshfeld charges, whose free atoms are spherical, spin-restricted Hartree–Fock ones.", "energies": "Single points on those structures in def2-TZVPD, with no counterpoise correction. ωB97M-V is the main method, and each molecule has the spin that is lowest in it. Open shells are unrestricted, and so is a singlet saddle, pair's complex or molecule with a partly filled d shell, where ωB97X-D3(BJ) finds that lower. Those states were tested for stability only in that functional, from which the others start. The d⁰ molecules of Cr, Ru and Os were tested too, unless a doubt says otherwise, but are taken as open shells only where all four functionals prefer that by 8 kJ/mol or more, since exact exchange favours it. Other singlet molecules are restricted and untested. r²SCAN has no exact exchange, and usually puts barriers too low. Spin–orbit coupling is left out, but for the levels of free O, OH and halogen atoms, which are from separate first-order PBE0 runs in our DFT code.", "thermal_terms": "Ideal gases at 1 bar, of rigid rotors with unscaled harmonic vibrations, each in one conformer. The entropy of modes under about 100 cm⁻¹ is damped by Grimme's formula. All the methods share these terms.", "rates": "Transition-state theory from the free reactants over each saddle, with Eckart's tunnelling. That is in series with their meeting, as hard spheres 5 Å across, and with the products' parting, by detailed balance with such a meeting (or for a single product, with its falling apart at kT/h). They're forward rates, in the limit of high pressure, with any complex in a steady state. An error of 10 kJ/mol changes one eightfold at 300 °C. The shared entropies' error can be tenfold too, and isn't in the spread."}, "known_errors": ["Against measurements on small molecules, ωB97M-V missed three of our five marks. Its reaction enthalpies are off by 7 kJ/mol on average (8%) in 27 cases with no transition metal, which passed, and by 20 (24%) in 14 with one, which missed. Its 16 rates of abstraction are off threefold on average, which passed. Its 12 other rates are off twentyfold, and their changes between like cases by 106%, which missed. The worst are its only two of transition metals: Ti(NMe2)4 with NH3 is ten million times too slow, for no known reason, and Fe(CO)4 with H2, which changes spin, 20,000 times too fast. Its 20 activation energies are off by 7 kJ/mol (42%), which missed. In that order CCSD(T), which lacks that Ti case, is off by 6%, 16%, elevenfold, eightfold and 21%. Four more cases have no calculated rate. Nearly all the rates are of silanes and germanes, and none is of Mo, W, Ru, Rh or Ir, nor of an exchange between centres, a silylation, an addition to an oxo or a transfer of O.", "In 47 random cases with a rate, most of them small, a separate search from other random starts gave one over ten times higher in 1 (2%), by 300,000 times, and over ten times lower in 2.", "DFT refines only the potential's lowest saddle for a stage, unless that fails. "], "molecules": {"WBr5": {"spin": "doublet", "reacting_bonds": ["W–Br 2.39 Å, order 1.20"], "charges_e": ["W +0.39"], "dipole_D": 1.19, "symmetry_number": 2}, "Si2H6": {"spin": "singlet", "reacting_bonds": ["Si–Si 2.33 Å, order 0.95"], "charges_e": ["Si +0.20"], "dipole_D": 0.0, "symmetry_number": 6}, "W(SiH3)Br4": {"spin": "doublet", "reacting_bonds": ["W–Si 2.55 Å, order 0.93"], "charges_e": ["W +0.31"], "dipole_D": 1.31, "symmetry_number": 1}, "SiH3Br": {"spin": "singlet", "reacting_bonds": ["Si–Br 2.21 Å, order 1.13"], "charges_e": ["Si +0.31"], "dipole_D": 1.37, "symmetry_number": 3}}, "reaction_enthalpy_at_298_K_kJ_mol": {"ωB97M-V": -29.3, "PW6B95-D3(BJ)": -14.9, "PBE0-D3(BJ)": -14.0, "r²SCAN-D4": -5.3, "range": "24.0 kJ/mol, 151% of their mean size", "signs": "agree"}, "of_which_zero_point_kJ_mol": 3.5, "reaction_entropy_at_298_K_J_mol_K": 8.1, "ωB97M-V_reaction_free_energy_at_1_bar_kJ_mol": {"100 °C": -32.0, "200 °C": -32.3, "300 °C": -32.4, "400 °C": -32.5}, "paths": [{"whole_spin": "doublet", "tries": 192, "path": "The lowest found. A lower one may exist.", "stages": [{"saddle_between": "the reactants' complex and the products' complex, by descents in DFT", "imaginary_mode_cm-1": "47i", "enthalpy_over_the_free_reactants_at_298_K_kJ_mol": {"ωB97M-V": 106.3, "PW6B95-D3(BJ)": 86.2, "PBE0-D3(BJ)": 99.5, "r²SCAN-D4": 118.2, "range": "32.0 kJ/mol, 31% of their mean size", "signs": "agree"}, "of_which_zero_point_kJ_mol": 12.6, "entropy_at_298_K_J_mol_K": -196.7, "parting": ["W–Br 2.50 Å, order 0.88", "Si–Si 2.86 Å, order 0.22"], "forming": ["W–Si 2.64 Å, order 0.71", "Si–Br 2.69 Å, order 0.36"], "other_bonds_between_the_two": ["W–Si 2.83 Å, order 0.44", "Br–Si 2.91 Å, order 0.14", "Br–Si 2.91 Å, order 0.20"], "charge_on_the_first_reactants_atoms_e": 0.05, "spin_on_them": 0.86, "structure_Å": "W 0.00 0.00 0.00; Br -0.05 -2.35 0.85; Br -0.64 1.47 -1.84; Br 1.33 1.91 0.79; Br 2.05 -0.76 -1.14; Br -1.43 0.43 1.93; Si -0.43 -2.13 -1.80; H -1.72 -2.83 -1.59; H 0.63 -3.14 -1.90; H -0.46 -1.31 -3.03; Si -2.50 -0.47 -0.73; H -3.05 -1.59 0.06; H -3.23 0.77 -0.41; H -2.69 -0.73 -2.18"}], "lowest_complexes_found": [{"what": "the products' complex", "enthalpy_over_the_free_reactants_at_298_K_kJ_mol": {"ωB97M-V": -57.0, "PW6B95-D3(BJ)": -46.1, "PBE0-D3(BJ)": -46.8, "r²SCAN-D4": -21.9, "range": "35.1 kJ/mol, 82% of their mean size", "signs": "agree"}, "entropy_at_298_K_J_mol_K": -160.7, "parting": ["W–Br 4.04 Å, order 0.03", "Si–Si 4.06 Å, order 0.00"], "forming": ["W–Si 2.39 Å, order 1.04", "Si–Br 2.26 Å, order 0.97"], "other_bonds_between_the_two": ["W–H 1.89 Å, order 0.41", "Br–Si 2.73 Å, order 0.35"], "charge_on_the_first_reactants_atoms_e": -0.17, "spin_on_them": 0.99}]}], "rates": {"°C": [100, 200, 300, 400], "log10_rate_constant_cm3_per_molecule_and_s": {"ωB97M-V": [-31.6, -28.2, -26.0, -24.4], "PW6B95-D3(BJ)": [-28.7, -26.0, -24.2, -22.9], "PBE0-D3(BJ)": [-30.6, -27.5, -25.4, -23.9], "r²SCAN-D4": [-33.2, -29.5, -27.1, -25.3], "range": [4.5, 3.5, 2.9, 2.4]}, "ωB97M-V_log10_chance_per_collision": [-22.0, -18.7, -16.6, -15.0], "ωB97M-V_limited_at_300_°C_by": "a saddle", "ωB97M-V_tunnelling_factor_at_the_highest_saddle": [1.0, 1.0, 1.0, 1.0]}, "doubts": ["An open 5d shell has strong spin–orbit coupling, which is left out, and can move these energies by tens of kJ/mol."], "run_times": ["search over shapes, conformers and spins, with the learned potential OrbMol-v2, 4 runs (5 to 9 atoms): 15 to 19 s each on 4 vCPUs (AMD EPYC, Intel Xeon).", "ωB97X-D3(BJ) relaxations and vibrations, and single points in four functionals, in PySCF (6 atoms): 6,955 s on 16 vCPUs (AMD EPYC).", "ωB97X-D3(BJ) relaxations and vibrations, and single points in four functionals, in PySCF, 2 runs (5 to 8 atoms): 60 s each on 4 vCPUs (AMD EPYC).", "ωB97X-D3(BJ) relaxations and vibrations, and single points in four functionals, in PySCF (9 atoms): 2,917 s on 8 vCPUs (AMD EPYC).", "search for a reaction's path, with the learned potential OrbMol-v2, 2 runs (14 atoms): 289 to 512 s each on 16 vCPUs (AMD EPYC).", "ωB97X-D3(BJ) saddle search and vibrations, and single points in four functionals, in PySCF (14 atoms): 17,757 s on 16 vCPUs (Intel Xeon).", "ωB97X-D3(BJ) relaxation of a complex, its vibrations, and single points in four functionals, in PySCF (14 atoms): 4,398 s on 16 vCPUs (AMD EPYC)."]}